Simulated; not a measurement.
{"formula": "Rb2VO2F3", "space_group": "Pnma", "property": "effective masses", "method": {"name": "r²SCAN without spin–orbit coupling or phonons, as the bare bands' conductivity masses, averaged over each edge's carriers at 300 K", "program": "The DFT code and BoltzTraP2 26.3.1"}, "notes": ["A carrier's mass is the harmonic mean over directions.", "The distance to the next band is the least at one k-point, among the states within 0.1 eV of the edge.", "Values are capped at 50 mₑ. A heavier mass is only rough, and the interpolation's noise can make it far too light.", "Coordinates of k are in the reciprocal axes of the conventional cell.", "The remaining notes are on the crystal's structure and ground state.", "In a chromate or an alkali metal's vanadate, the gap in r²SCAN can be too wide, as four were by 15 to 23% in our tests."], "caution": "Some of these results are doubtful; see the notes after them.", "structure": {"cell": {"a": 7.551, "b": 5.813, "c": 11.807}, "sites": [["Rb", "4c", 0.0218, 0.25, 0.2169], ["Rb", "4c", 0.3203, 0.25, 0.9125], ["V", "4c", 0.3063, 0.25, 0.5728], ["O", "8d", 0.1901, 0.0297, 0.6157], ["F", "4a", 0, 0, 0], ["F", "4c", 0.2284, 0.25, 0.4206], ["F", "4c", 0.4759, 0.25, 0.6871]], "relaxed_in": "r²SCAN", "starting_structure": "a guess, made by putting other elements into another crystal's structure, and relaxing or resizing it with learned potentials"}, "values": {"electron_mass_mₑ": 16, "electron_masses_by_direction_mₑ": {"along a": 10, "along b": 11, "along c": "over 50"}, "electron_density_of_states_mass_mₑ": 15, "effective_density_of_conduction_states_at_300_K_per_cm3": 1.4e+21, "conduction_bottom_at": "zone-boundary point k = (0, 0, 0.5)", "distance_to_the_next_conduction_band_eV": 0.0, "hole_mass_mₑ": 6.0, "hole_masses_by_direction_mₑ": {"along b": 2.3, "along a": 19, "along c": "over 50"}, "hole_density_of_states_mass_mₑ": 6.9, "effective_density_of_valence_states_at_300_K_per_cm3": 4.6e+20, "valence_top_at": "Γ", "distance_to_the_next_valence_band_eV": 0.0}, "ground_state": {"method": "r²SCAN", "program": "dft", "energy_above_hull_meV_per_atom": 0, "magnetic_order": "none"}, "notes_on_the_results": {"notes": ["The conduction band comes within 0.02 eV of its bottom at Γ too.", "Electrons, whose edge lies at the zone-boundary point k = (0, 0, 0.5): 10.4 mₑ along a, 11.2 along b and 160 along c, with a harmonic mean of 15.6. Their band comes within 0.02 eV of that edge at Γ, where the gap counts as direct. Their density-of-states mass, with all bands and valleys, is 14.6 mₑ. Two bands meet at the edge, to within 5 meV.", "Holes, whose edge lies at Γ: 2.31 mₑ along b, 19.4 along a and 59 along c, with a harmonic mean of 5.99. Their density-of-states mass, with all bands and valleys, is 6.92 mₑ. At the edge's own wavevector, the next band lies 0.04 eV lower. Among the states within 0.1 eV of the edge, that vertical distance falls to zero."], "on_the_method": {"known_error": "We have no test on bands as narrow as its electrons' and holes', whose masses depend strongly on the functional, and whose real carriers often hop as small polarons."}}, "run_times": {"this_property": ["r²SCAN single point with band energies, 4 runs (32 atoms, 16 k-points): from 18 s (bands at 140 k-points) to 1.7 min (bands at 320 k-points) on 16 vCPUs, summing to 3.7 min.", "r²SCAN single point with band energies (32 atoms, 16 k-points, bands at 1 k-point): 25 s on 4 vCPUs (Intel Xeon).", "BoltzTraP2, band interpolation and Boltzmann transport (32 atoms, 14 bands, 140 irreducible k-points): 4 s on 4 vCPUs (Intel Xeon).", "Together these used 62 vCPU-minutes."]}}